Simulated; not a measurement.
{"material": "P4₂/mnm MoO₂(100) on Fd-3m Ge(100)", "family": "metals on semiconductors and insulators", "design": {"substrate": "Ge", "film": "MoO2 P4_2/mnm", "fit": 1}, "method": "One abrupt interface between two stoichiometric slabs in vacuum, at 0 K, with the film strained to the substrate. Indices are on the axes of each space group's standard setting. Each crystal was relaxed beforehand in r²SCAN+rVV10 in VASP. The learned potential PET-MAD ranked its faces and endings, and with D3 chose the arrangement, and but for magnetic metals and some other magnets set the film's thinning and inner displacements and each slab's far face, which DFT holds as they are. r²SCAN+rVV10 in our DFT code (PAW, 480 eV, dipole correction) relaxed up to 6 Å on each side of the interface, and the same atoms of each slab alone, for up to three pairs of endings. The values are those of the pair with the highest work of separation less the cost of its two cuts, which is the potential's less what the bare slabs gain in DFT. Band edges are those of the unstrained bulk crystals in HSE06, plus any spin–orbit shift from r²SCAN in VASP, lined up by the atoms' potentials in each slab's middle, and followed to the interface along any field there.", "check_against_measurements": {"summary": "The barriers were compared with published measurements on 249 pairs, whatever face was measured and with a pair's two barriers related by its measured gap, and were 0.45 eV off for electrons and 0.53 for holes (root mean square), with the largest misses on wide gaps. Their differences between two substrates under one metal beat predicting none, though for electrons only narrowly without the gaps of over 5 eV, but those between two metals on one substrate didn't: they were 0.44 eV off against 0.38, though 70% of those measured at 0.2 eV or more had the right sign. The works were compared with those of 62 pairs, mostly from liquid drops on ceramics or glass and then raised by 28% (the median by which the solid metals' calculated surface energies exceed their liquids' measured surface tensions), and were 0.76 J/m² too high on average, most of all on nitrides, SiC and diamond, and their differences were worse than predicting none (1.04 against 0.54 J/m²). The dipole is unchecked. Where two metals' barriers were calculated to differ by 0.65 eV or more, the measured difference was typically a third of that, so a ranking of metals is the calculation's, and may not hold in real contacts. The 25 electron barriers that were calculated at 0.6 eV or less, with 1.5 eV or more for holes, were 0.5 eV too low on average. About a fifth of the library was added after this comparison: most of its magnets, ordered alloys and semimetals, every crystal of over 24 atoms, and those with Pr, Nd or a noble gas. Eleven electron barriers with those metals, seven of them Cr's, were then 0.77 eV off, or 0.43 without Cr on BN, which was 2.2 eV too low. Three more were stopped unfinished.", "properties": {"electron barrier": {"bar": "missed, with an error in a change of substrate of 0.63 eV, against a bar of 0.40 and 1.31 for predicting no change", "least_change_taken_as_resolved": "0.65 eV"}, "hole barrier": {"bar": "missed, with an error in a change of substrate of 0.80 eV, against a bar of 0.40 and 1.71 for predicting no change", "least_change_taken_as_resolved": "0.8 eV"}}, "failed": {"a barrier's change between two metals on one substrate": "an error of 0.44 eV, against a bar of 0.40 and 0.38 for predicting no change", "work of separation": "an error in a change of 1.04 J/m², against a bar of 0.45 and 0.54 for predicting no change"}}, "known_limit": "Against measurements of liquid metals on crystals with a gap, this method's works of separation did worse than predicting no change. They are those of ideal, clean faces, and can be many times the measured ones, above all on diamond, SiC and nitrides. Our DFT code often warns that a k-mesh, which is shifted off Γ, lacks the crystal's symmetry. For 107 bulk crystals with that warning, the HSE06 gaps were within 0.1 eV of VASP's. Its effect on the slabs is untested.", "warnings": ["MoO₂ is taken to have no magnetic order, and so has no spin here, whether or not r²SCAN would give it a moment.", "Nothing tests how far the two crystals would react in time, or whether this interface could be grown. Other faces, endings or oxygen contents can give very different values."], "caution": "Some of these results are doubtful; see the notes after them.", "substrate": {"formula": "Ge", "space_group": "Fd-3m", "lattice_lengths_A": [5.658, 5.658, 5.658], "face": "(100)", "cells_in_the_ending": 1, "outer_planes_before_relaxing": "Ge, Ge at 1.4 Å, Ge at 2.8 Å", "hse06_gap_eV": 0.67, "r2scan_rvv10_gap_without_spin_orbit_coupling_eV": 0.44, "spin_orbit_coupling_included": true, "bare_ionisation_energy_eV": 4.46, "bare_electron_affinity_eV": 3.79}, "film": {"formula": "MoO2", "space_group": "P4_2/mnm", "lattice_lengths_A": [4.912, 4.912, 2.706], "face": "(100)", "cells_in_the_ending": 1, "outer_planes_before_relaxing": "O, Mo at 1.1 Å, O at 2.1 Å, O at 2.5 Å", "on_the_relaxed_bare_face": "each element's outermost atom lies at a depth of 0.0 Å for O and 1.3 Å for Mo", "note": "The lattice lengths are the unstrained crystal's, and the bare levels the strained film's.", "bare_work_function_eV": 6.21}, "fit": "6 cells of MoO₂(100) on 5 of Ge(100), with [01-1] along [001], in 80.0 Å² and 180 atoms; the film is strained by +2.4% and −2.0% in the plane and −0.1% along its normal", "values": {"electron_barrier_eV": 0.87, "hole_barrier_eV": -0.2, "work_of_separation_J_per_m2": 1.28, "shortest_distance_across_A": 1.86, "interface_dipole_eV": 1.54}, "standard_errors": {"electron_barrier_eV": 0.2, "hole_barrier_eV": 0.2, "interface_dipole_eV": 0.2}, "definitions": {"electron_barrier_eV": "The substrate's conduction edge less the Fermi level.", "hole_barrier_eV": "The Fermi level less the substrate's valence edge.", "work_of_separation_J_per_m2": "The energy to part the interface into two relaxed slabs, with the film still strained.", "shortest_distance_across_A": "The shortest distance between an atom of the substrate and one of the film.", "interface_dipole_eV": "How far joining raises the film's levels against the substrate's, from where a common vacuum level puts them.", "standard_errors": "Rough allowances for tied endings, a field in a slab, charge in r²SCAN's bands or a semimetal's gap on the k-mesh. They aren't statistical, and leave out the method's own error."}, "search": ["the learned potential PET-MAD, with D3's dispersion, relaxed 32 placings, and has a work of separation of 1.02 J/m² for this one", "Ge ends, before relaxing and in one cell of its face, in Ge, Ge at 1.4 Å, Ge at 2.8 Å", "MoO₂ ends, before relaxing and in one cell of its face, in O, Mo at 1.1 Å, O at 2.1 Å, O at 2.5 Å", "the far face of Ge, away from the interface, is capped with hydrogen, which the count of atoms includes"], "other_endings": [], "bonding": "shortest distance across 1.86 Å (O–Ge, the film's atom first); contacts within 1.17 times their covalent radii and 0.7 Å of both atoms' shortest: O–Ge 5.0 per nm² at 1.86–1.90 Å, Mo–Ge 1.2 per nm² at 2.62 Å", "structure": {"cell_A": [[4.001, 4.001, 0.0], [-12.002, 8.002, 0.0], [0.0, 0.0, 50.4]], "symbols": "Ge Ge Ge Ge Ge Ge Ge Ge Ge Ge Ge Ge Ge Ge Ge Ge H H Ge Ge Ge Ge Ge Ge Ge Ge Ge Ge Ge Ge Ge Ge Ge Ge H H Ge Ge Ge Ge Ge Ge Ge Ge Ge Ge Ge Ge Ge Ge Ge Ge H H Ge Ge Ge Ge Ge Ge Ge Ge Ge Ge Ge Ge Ge Ge Ge Ge H H Ge Ge Ge Ge Ge Ge Ge Ge Ge Ge Ge Ge Ge Ge Ge Ge H H O Mo O O Mo O O Mo O O Mo O O Mo O O Mo O O Mo O O Mo O O Mo O O Mo O O Mo O O Mo O O Mo O O Mo O O Mo O O Mo O O Mo O O Mo O O Mo O O Mo O O Mo O O Mo O O Mo O O Mo O O Mo O O Mo O O Mo O O Mo O O Mo O O Mo O", "substrate_atoms": 90, "positions_from_the_learned_potential_A": [[-8.0, 10.01, 8.45], [-8.0, 8.01, 9.83], [-6.0, 8.01, 11.24], [-6.0, 10.01, 12.66], [-8.0, 10.0, 14.08], [-8.0, 12.0, 15.49], [-10.0, 8.0, 16.91], [-6.0, 10.0, 18.32], [-8.0, 10.0, 19.74], [-8.0, 8.0, 21.15], [-6.0, 8.0, 22.57], [-6.0, 10.0, 23.98], [-7.99, 10.0, 25.47], [-7.9, 8.06, 27.02], [-5.78, 8.09, 28.46], [-5.54, 10.21, 30.06], [-6.81, 10.02, 7.51], [-9.19, 10.01, 7.52], [-4.0, 6.01, 8.45], [-4.0, 4.01, 9.83], [-2.0, 4.01, 11.24], [-2.0, 6.01, 12.66], [-4.0, 6.0, 14.08], [-4.0, 8.0, 15.49], [-6.0, 4.0, 16.91], [-2.0, 6.0, 18.32], [-4.0, 6.0, 19.74], [-4.0, 4.0, 21.15], [-2.0, 4.0, 22.57], [-2.0, 6.0, 23.98], [-4.02, 6.08, 25.37], [-4.09, 3.93, 26.53], [-2.15, 3.83, 27.9], [-2.73, 5.86, 29.07], [-2.81, 6.02, 7.51], [-5.19, 6.01, 7.52], [-8.0, 6.01, 8.45], [-4.0, 8.01, 9.83], [-6.0, 4.01, 11.24], [-6.0, 6.01, 12.66], [-8.0, 6.0, 14.08], [-8.0, 8.0, 15.49], [-6.0, 8.0, 16.91], [-6.0, 6.0, 18.32], [-8.0, 6.0, 19.74], [-4.0, 8.0, 21.15], [-6.0, 4.0, 22.57], [-6.0, 6.0, 23.98], [-7.99, 6.13, 25.43], [-3.99, 8.14, 26.79], [-5.93, 4.03, 28.1], [-5.17, 5.92, 29.57], [-6.81, 6.02, 7.51], [-5.19, 10.01, 7.52], [0.01, 2.01, 8.45], [0.0, 0.01, 9.83], [-10.0, 8.01, 11.24], [2.0, 2.0, 12.66], [-0.0, 2.0, 14.08], [0.0, 4.0, 15.49], [2.0, 4.0, 16.91], [-10.0, 10.0, 18.32], [0.0, 2.0, 19.74], [0.0, 0.0, 21.15], [-10.0, 8.0, 22.57], [-10.0, 10.0, 23.98], [0.01, 1.93, 25.43], [-8.01, 11.97, 26.96], [-9.97, 8.03, 28.39], [1.76, 1.95, 29.91], [1.19, 2.02, 7.51], [-1.19, 2.01, 7.52], [0.01, 6.01, 8.45], [0.0, 4.01, 9.83], [2.0, 4.01, 11.24], [-2.0, 2.0, 12.66], [0.0, 6.0, 14.08], [-4.0, 4.0, 15.49], [-2.0, 4.0, 16.91], [-2.0, 2.0, 18.32], [0.0, 6.0, 19.74], [0.0, 4.0, 21.15], [2.0, 4.0, 22.57], [-2.0, 2.0, 23.98], [-0.01, 5.86, 25.33], [0.05, 3.91, 26.85], [1.98, 4.01, 28.45], [-2.92, 2.13, 29.53], [-2.81, 2.02, 7.51], [-1.19, 6.01, 7.52], [-1.12, 5.77, 42.89], [-0.98, 4.38, 41.58], [-1.77, 2.76, 40.73], [0.31, 4.77, 40.3], [-3.01, 2.37, 39.16], [-1.63, 1.3, 38.17], [-0.31, 5.98, 37.82], [-0.99, 4.38, 36.74], [-1.68, 2.75, 35.69], [0.28, 4.78, 35.36], [-2.96, 2.26, 34.27], [-1.51, 1.38, 33.2], [-0.28, 5.95, 32.72], [-1.01, 4.22, 31.92], [-1.56, 2.75, 30.68], [-5.78, 4.43, 42.89], [-1.64, 7.05, 41.58], [-2.43, 5.42, 40.73], [-4.36, 3.43, 40.3], [-3.67, 5.03, 39.16], [-2.3, 3.97, 38.17], [-4.98, 4.65, 37.82], [-1.66, 7.05, 36.74], [-2.34, 5.47, 35.7], [-4.3, 3.47, 35.26], [-3.66, 5.19, 34.3], [-2.32, 3.93, 33.25], [-4.91, 4.74, 32.86], [-1.71, 7.24, 31.88], [-2.0, 5.56, 30.77], [-7.12, 9.77, 42.89], [-6.98, 8.38, 41.58], [-7.77, 6.76, 40.73], [-5.69, 8.77, 40.3], [-9.01, 6.37, 39.16], [-7.63, 5.31, 38.17], [-6.31, 9.98, 37.82], [-6.99, 8.38, 36.74], [-7.68, 6.8, 35.71], [-5.64, 8.77, 35.29], [-9.0, 6.51, 34.32], [-7.71, 5.27, 33.34], [-6.32, 9.96, 32.97], [-7.11, 8.52, 31.76], [-7.87, 6.73, 30.82], [-6.45, 7.1, 42.89], [-6.31, 5.72, 41.58], [-3.1, 8.09, 40.73], [-5.02, 6.1, 40.3], [-4.34, 7.7, 39.16], [-2.96, 6.64, 38.17], [-5.64, 7.31, 37.82], [-6.32, 5.71, 36.74], [-3.04, 8.06, 35.7], [-5.08, 6.08, 35.34], [-4.36, 7.58, 34.26], [-2.89, 6.73, 33.22], [-5.7, 7.33, 32.65], [-6.46, 5.53, 31.85], [-3.13, 8.02, 30.84], [0.22, 0.43, 42.89], [-7.65, 11.05, 41.58], [-8.44, 9.43, 40.73], [-10.36, 7.43, 40.3], [-9.67, 9.03, 39.16], [-8.3, 7.97, 38.17], [-10.98, 8.65, 37.82], [-7.66, 11.05, 36.74], [-8.36, 9.41, 35.71], [-10.39, 7.42, 35.38], [-9.65, 8.91, 34.32], [-8.27, 8.04, 33.19], [-10.94, 8.59, 32.81], [-7.74, 10.9, 31.98], [-8.59, 9.59, 30.75], [-0.45, 3.1, 42.89], [-0.31, 1.72, 41.58], [2.9, 4.09, 40.73], [0.98, 2.1, 40.3], [1.66, 3.7, 39.16], [-8.97, 10.64, 38.17], [0.36, 3.31, 37.82], [-0.32, 1.71, 36.74], [3.0, 4.14, 35.72], [1.04, 2.14, 35.29], [1.7, 3.9, 34.33], [-9.01, 10.61, 33.34], [0.48, 3.42, 32.9], [-0.19, 1.88, 31.82], [3.5, 4.19, 30.82]], "relaxed_positions_A": [[-8.0, 10.01, 8.45], [-8.0, 8.01, 9.83], [-6.0, 8.01, 11.24], [-6.0, 10.01, 12.66], [-8.0, 10.0, 14.08], [-8.0, 12.0, 15.49], [-10.0, 8.0, 16.91], [-6.0, 10.0, 18.32], [-8.0, 10.0, 19.74], [-8.0, 8.0, 21.15], [-6.0, 8.0, 22.57], [-6.0, 10.0, 23.98], [-8.0, 10.0, 25.46], [-7.9, 8.07, 27.0], [-5.79, 8.07, 28.45], [-5.52, 10.23, 30.03], [-6.81, 10.02, 7.51], [-9.19, 10.01, 7.52], [-4.0, 6.01, 8.45], [-4.0, 4.01, 9.83], [-2.0, 4.01, 11.24], [-2.0, 6.01, 12.66], [-4.0, 6.0, 14.08], [-4.0, 8.0, 15.49], [-6.0, 4.0, 16.91], [-2.0, 6.0, 18.32], [-4.0, 6.0, 19.74], [-4.0, 4.0, 21.15], [-2.0, 4.0, 22.57], [-2.0, 6.0, 23.98], [-4.02, 6.07, 25.37], [-4.07, 3.93, 26.53], [-2.13, 3.81, 27.92], [-2.73, 5.85, 29.07], [-2.81, 6.02, 7.51], [-5.19, 6.01, 7.52], [-8.0, 6.01, 8.45], [-4.0, 8.01, 9.83], [-6.0, 4.01, 11.24], [-6.0, 6.01, 12.66], [-8.0, 6.0, 14.08], [-8.0, 8.0, 15.49], [-6.0, 8.0, 16.91], [-6.0, 6.0, 18.32], [-8.0, 6.0, 19.74], [-4.0, 8.0, 21.15], [-6.0, 4.0, 22.57], [-6.0, 6.0, 23.98], [-7.99, 6.11, 25.43], [-3.96, 8.12, 26.8], [-5.91, 4.01, 28.11], [-5.16, 5.91, 29.52], [-6.81, 6.02, 7.51], [-5.19, 10.01, 7.52], [0.01, 2.01, 8.45], [0.0, 0.01, 9.83], [-10.0, 8.01, 11.24], [2.0, 2.0, 12.66], [0.0, 2.0, 14.08], [0.0, 4.0, 15.49], [2.0, 4.0, 16.91], [-10.0, 10.0, 18.32], [0.0, 2.0, 19.74], [0.0, 0.0, 21.15], [-10.0, 8.0, 22.57], [-10.0, 10.0, 23.98], [0.01, 1.94, 25.42], [-8.01, 11.97, 26.93], [-9.98, 8.05, 28.35], [1.77, 1.99, 29.86], [1.19, 2.02, 7.51], [-1.19, 2.01, 7.52], [0.01, 6.01, 8.45], [0.0, 4.01, 9.83], [2.0, 4.01, 11.24], [-2.0, 2.0, 12.66], [0.0, 6.0, 14.08], [-4.0, 4.0, 15.49], [-2.0, 4.0, 16.91], [-2.0, 2.0, 18.32], [0.0, 6.0, 19.74], [0.0, 4.0, 21.15], [2.0, 4.0, 22.57], [-2.0, 2.0, 23.98], [-0.01, 5.87, 25.32], [0.06, 3.91, 26.84], [1.99, 4.04, 28.42], [-2.94, 2.11, 29.53], [-2.81, 2.02, 7.51], [-1.19, 6.01, 7.52], [-1.13, 5.78, 42.86], [-0.99, 4.4, 41.55], [-1.78, 2.78, 40.7], [0.3, 4.79, 40.27], [-3.02, 2.39, 39.13], [-1.65, 1.32, 38.14], [-0.32, 6.0, 37.79], [-1.01, 4.4, 36.71], [-1.69, 2.77, 35.66], [0.28, 4.8, 35.34], [-2.98, 2.28, 34.23], [-1.51, 1.39, 33.19], [-0.29, 5.97, 32.71], [-1.01, 4.24, 31.89], [-1.56, 2.76, 30.64], [-5.8, 4.45, 42.86], [-1.66, 7.07, 41.55], [-2.45, 5.44, 40.7], [-4.37, 3.45, 40.27], [-3.69, 5.05, 39.13], [-2.31, 3.99, 38.14], [-4.99, 4.67, 37.79], [-1.67, 7.07, 36.71], [-2.36, 5.48, 35.67], [-4.31, 3.48, 35.23], [-3.67, 5.23, 34.25], [-2.31, 3.96, 33.23], [-4.9, 4.77, 32.83], [-1.72, 7.26, 31.84], [-2.09, 5.56, 30.79], [-7.14, 9.79, 42.86], [-7.0, 8.4, 41.55], [-7.79, 6.78, 40.7], [-5.71, 8.79, 40.27], [-9.02, 6.39, 39.13], [-7.65, 5.32, 38.14], [-6.33, 10.0, 37.79], [-7.01, 8.4, 36.71], [-7.7, 6.82, 35.68], [-5.65, 8.79, 35.26], [-9.01, 6.53, 34.27], [-7.73, 5.3, 33.34], [-6.33, 9.98, 32.94], [-7.12, 8.53, 31.73], [-7.86, 6.75, 30.79], [-6.47, 7.12, 42.86], [-6.33, 5.74, 41.55], [-3.12, 8.11, 40.7], [-5.04, 6.12, 40.27], [-4.36, 7.72, 39.13], [-2.98, 6.66, 38.14], [-5.66, 7.33, 37.79], [-6.34, 5.73, 36.71], [-3.05, 8.08, 35.68], [-5.08, 6.11, 35.32], [-4.37, 7.61, 34.22], [-2.88, 6.76, 33.2], [-5.7, 7.33, 32.62], [-6.43, 5.52, 31.78], [-3.2, 8.07, 30.83], [0.2, 0.45, 42.86], [-7.66, 11.07, 41.55], [-8.45, 9.44, 40.7], [-10.37, 7.45, 40.27], [-9.69, 9.05, 39.13], [-8.32, 7.99, 38.14], [-10.99, 8.67, 37.79], [-7.67, 11.07, 36.71], [-8.37, 9.43, 35.68], [-10.4, 7.45, 35.35], [-9.66, 8.93, 34.28], [-8.27, 8.04, 33.16], [-10.94, 8.61, 32.76], [-7.75, 10.91, 31.94], [-8.58, 9.6, 30.71], [-0.47, 3.12, 42.86], [-0.33, 1.74, 41.55], [2.88, 4.11, 40.7], [0.96, 2.12, 40.27], [1.65, 3.72, 39.13], [-8.98, 10.66, 38.14], [0.34, 3.33, 37.79], [-0.34, 1.73, 36.71], [2.98, 4.15, 35.7], [1.02, 2.13, 35.26], [1.69, 3.92, 34.28], [-9.02, 10.63, 33.32], [0.47, 3.43, 32.89], [-0.22, 1.92, 31.79], [3.45, 4.21, 30.82]], "largest_force_eV_per_A": 0.054}, "notes_on_the_results": {"warnings": ["The Fermi level has reached r²SCAN's own valence band, whose carriers hold it back, so the barriers are less sure. The edges are read just behind the relaxed atoms.", "A negative barrier's size isn't reliable, since the edges were corrected after the charge had settled, and the k-mesh misses the band's extremum. It means that there is little or no barrier, and that the other is about the gap."]}, "run_times": ["structure search with the learned potential PET-MAD and D3 (180 atoms): 227 s on 16 vCPUs (Intel Xeon).", "r²SCAN+rVV10 potentials and edges of a bulk crystal in our DFT code (2 atoms): 3 s on 16 vCPUs (AMD EPYC).", "HSE06 band edges of a bulk crystal in our DFT code (2 atoms): 4 s on 16 vCPUs (AMD EPYC).", "r²SCAN+rVV10 relaxation of a slab in our DFT code, 3 runs (90 to 180 atoms): 159 to 1,279 s each on 16 vCPUs (Intel Xeon).", "r²SCAN+rVV10 single point of a slab in our DFT code (180 atoms): 203 s on 60 vCPUs (Intel Xeon).", "r²SCAN+rVV10 single point of a slab in our DFT code, 2 runs (90 atoms): 64 to 89 s each on 16 vCPUs (Intel Xeon)."]}